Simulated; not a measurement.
{"material": "F-43m GaP(110) on Fm-3m LaN(100)", "family": "junctions of semiconductors and insulators", "design": {"substrate": "LaN", "film": "GaP", "fit": 1}, "method": "One abrupt interface between two stoichiometric slabs in vacuum, at 0 K, with the film strained to the substrate. Indices are on the axes of each space group's standard setting. Each crystal was relaxed beforehand in r²SCAN+rVV10 in VASP. The learned potential PET-MAD ranked its faces and endings, and with D3 chose the arrangement, and but for magnetic metals and some other magnets set the film's thinning and inner displacements and each slab's far face, which DFT holds as they are. r²SCAN+rVV10 in our DFT code (PAW, 480 eV, dipole correction) relaxed up to 6 Å on each side of the interface, and the same atoms of each slab alone, for up to three pairs of endings. The values are those of the pair with the highest work of separation less the cost of its two cuts, which is the potential's less what the bare slabs gain in DFT. Band edges are those of the unstrained bulk crystals in HSE06, plus any spin–orbit shift from r²SCAN in VASP, lined up by the atoms' potentials in each slab's middle, and followed to the interface along any field there.", "check_against_measurements": {"summary": "The valence offsets were compared with published measurements on 103 pairs, whatever face was measured, and the conduction offsets on 40, many of them derived from measured gaps. They were 0.91 and 0.93 eV off (root mean square). Half of the valence offsets were within 0.38 eV, but 19 missed by over 1 eV, and the worst by 3.9 eV. Sorted afterwards, those with a face that is said to be made neutral by a partly filled plane, or with a warning of a field, did no better than predicting no change, and those with a gap of over 6 eV were about 1.2 eV off. The work and the dipole are unchecked. About a fifth of the library was added after this comparison: most of its magnets, ordered alloys and semimetals, every crystal of over 24 atoms, and those with Pr, Nd or a noble gas.", "properties": {"valence offset": {"bar": "missed, with a mean error in a change of 0.92 eV, against a bar of 0.35 and 1.76 for predicting no change", "least_change_taken_as_resolved": "0.95 eV"}, "conduction offset": {"bar": "missed, with a mean error in a change of 0.70 eV, against a bar of 0.35 and 1.42 for predicting no change", "least_change_taken_as_resolved": "0.95 eV"}}}, "known_limit": "Our DFT code often warns that a k-mesh, which is shifted off Γ, lacks the crystal's symmetry. For 107 bulk crystals with that warning, the HSE06 gaps were within 0.1 eV of VASP's. Its effect on the slabs is untested.", "warnings": ["Nothing tests whether the two crystals would react, or whether this interface could be grown. Other faces, endings or oxygen contents can give very different values."], "substrate": {"formula": "LaN", "space_group": "Fm-3m", "lattice_lengths_A": [5.29, 5.29, 5.29], "face": "(100)", "cells_in_the_ending": 1, "outer_planes_before_relaxing": "LaN, LaN at 2.6 Å", "hse06_gap_eV": 0.64, "r2scan_rvv10_gap_without_spin_orbit_coupling_eV": 0.13, "spin_orbit_coupling_included": true, "bare_ionisation_energy_eV": 3.42, "bare_electron_affinity_eV": 2.78}, "film": {"formula": "GaP", "space_group": "F-43m", "lattice_lengths_A": [5.434, 5.434, 5.434], "face": "(110)", "cells_in_the_ending": 1, "outer_planes_before_relaxing": "GaP, GaP at 1.9 Å", "note": "The lattice lengths are the unstrained crystal's, and the bare levels the strained film's.", "hse06_gap_eV": 2.21, "r2scan_rvv10_gap_without_spin_orbit_coupling_eV": 1.79, "spin_orbit_coupling_included": true, "bare_ionisation_energy_eV": 5.76, "bare_electron_affinity_eV": 3.54}, "fit": "2 cells of GaP(110) on 3 of LaN(100), with [1-10] along [011], in 42.0 Å² and 94 atoms; the film is strained by +3.2% and −2.7% in the plane and −0.6% along its normal", "values": {"valence_offset_eV": -0.02, "conduction_offset_eV": 1.55, "work_of_separation_J_per_m2": 0.95, "shortest_distance_across_A": 1.98, "interface_dipole_eV": 2.31, "alignment": "between types I and II, as the two valence edges are nearly level"}, "standard_errors": {}, "definitions": {"valence_offset_eV": "The film's valence edge less the substrate's.", "conduction_offset_eV": "The film's conduction edge less the substrate's.", "work_of_separation_J_per_m2": "The energy to part the interface into two relaxed slabs, with the film still strained.", "shortest_distance_across_A": "The shortest distance between an atom of the substrate and one of the film.", "interface_dipole_eV": "How far joining raises the film's levels against the substrate's, from where a common vacuum level puts them."}, "search": ["the learned potential PET-MAD, with D3's dispersion, relaxed 32 placings, and has a work of separation of 1.02 J/m² for this one", "LaN ends, before relaxing and in one cell of its face, in LaN, LaN at 2.6 Å", "GaP ends, before relaxing and in one cell of its face, in GaP, GaP at 1.9 Å"], "other_endings": [], "bonding": "shortest distance across 1.98 Å (Ga–N, the film's atom first); contacts within 1.17 times their covalent radii and 0.7 Å of both atoms' shortest: Ga–N 2.4 per nm² at 1.98 Å, P–La 7.1 per nm² at 2.87–3.34 Å", "structure": {"cell_A": [[3.741, 0.0, 0.0], [0.0, 11.222, 0.0], [0.0, 0.0, 56.0]], "symbols": "La N La N La N La N La N La N La N La N La N La N La N La N La N La N La N La N La N La N La N La N La N La N La N La N La N La N La N Ga P Ga P Ga P Ga P Ga P Ga P Ga P Ga P Ga P Ga P Ga P Ga P Ga P Ga P Ga P Ga P Ga P Ga P Ga P Ga P", "substrate_atoms": 54, "positions_from_the_learned_potential_A": [[0.0, 0.0, 7.56], [1.86, 1.86, 7.65], [1.87, 1.87, 10.09], [3.74, 0.0, 10.0], [0.0, 0.0, 12.68], [1.87, 1.87, 12.68], [1.87, 1.87, 15.33], [0.0, 0.0, 15.33], [0.0, 0.0, 17.97], [1.87, 1.87, 17.97], [1.87, 1.87, 20.62], [0.0, -0.0, 20.62], [0.0, 0.0, 23.26], [1.87, 1.87, 23.26], [1.88, 1.89, 25.78], [3.74, 11.16, 25.88], [0.02, 0.2, 28.4], [1.87, 1.88, 28.22], [0.0, 3.74, 7.56], [1.86, 5.6, 7.65], [1.87, 5.61, 10.09], [3.74, 3.74, 10.0], [0.0, 3.74, 12.68], [1.87, 5.61, 12.68], [1.87, 5.61, 15.33], [-0.0, 3.74, 15.33], [-0.0, 3.74, 17.97], [1.87, 5.61, 17.97], [1.87, 5.61, 20.62], [0.0, 3.74, 20.62], [-0.0, 3.74, 23.26], [1.87, 5.61, 23.26], [1.88, 5.64, 25.81], [3.74, 3.72, 25.83], [0.01, 3.78, 28.34], [1.87, 5.56, 28.17], [0.0, 7.48, 7.56], [1.86, 9.34, 7.65], [1.87, 9.35, 10.09], [3.74, 7.48, 10.0], [0.0, 7.48, 12.68], [1.87, 9.35, 12.68], [1.87, 9.35, 15.33], [-0.0, 7.48, 15.33], [-0.0, 7.48, 17.97], [1.87, 9.35, 17.97], [1.87, 9.35, 20.62], [0.0, 7.48, 20.62], [-0.0, 7.48, 23.26], [1.87, 9.35, 23.26], [1.87, 9.32, 25.94], [3.74, 7.54, 25.95], [3.73, 7.31, 28.58], [1.85, 9.13, 28.71], [3.73, 1.23, 47.83], [1.86, 2.41, 48.44], [1.86, 3.66, 46.42], [3.73, 10.68, 46.33], [3.73, 0.86, 44.42], [1.86, 2.29, 44.45], [1.85, 3.65, 42.53], [3.72, 10.68, 42.53], [3.72, 0.85, 40.62], [1.85, 2.26, 40.62], [1.85, 3.65, 38.71], [3.72, 10.68, 38.71], [3.72, 0.85, 36.8], [1.85, 2.26, 36.8], [1.85, 3.7, 34.95], [3.73, 10.61, 34.96], [3.73, 0.79, 33.11], [1.86, 2.2, 33.12], [1.86, 3.87, 31.59], [3.73, 10.79, 31.18], [3.73, 6.85, 47.83], [1.86, 8.02, 48.44], [1.86, 9.27, 46.42], [3.73, 5.07, 46.33], [3.73, 6.47, 44.42], [1.86, 7.9, 44.45], [1.85, 9.26, 42.53], [3.72, 5.07, 42.53], [3.72, 6.46, 40.62], [1.85, 7.88, 40.62], [1.85, 9.26, 38.71], [3.72, 5.07, 38.71], [3.72, 6.46, 36.8], [1.85, 7.88, 36.8], [1.86, 9.2, 34.8], [3.72, 5.12, 34.88], [3.73, 6.56, 32.99], [1.86, 7.94, 32.75], [1.86, 9.53, 30.65], [3.73, 5.09, 31.09]], "relaxed_positions_A": [[0.0, 0.0, 7.56], [1.86, 1.86, 7.65], [1.87, 1.87, 10.09], [3.74, 0.0, 10.0], [0.0, 0.0, 12.68], [1.87, 1.87, 12.68], [1.87, 1.87, 15.33], [0.0, 0.0, 15.33], [0.0, 0.0, 17.97], [1.87, 1.87, 17.97], [1.87, 1.87, 20.62], [0.0, 0.0, 20.62], [0.0, 0.0, 23.26], [1.87, 1.87, 23.26], [1.87, 1.91, 25.85], [3.73, 11.13, 25.98], [-0.0, 0.22, 28.51], [1.86, 1.85, 28.26], [0.0, 3.74, 7.56], [1.86, 5.6, 7.65], [1.87, 5.61, 10.09], [3.74, 3.74, 10.0], [0.0, 3.74, 12.68], [1.87, 5.61, 12.68], [1.87, 5.61, 15.33], [0.0, 3.74, 15.33], [0.0, 3.74, 17.97], [1.87, 5.61, 17.97], [1.87, 5.61, 20.62], [0.0, 3.74, 20.62], [0.0, 3.74, 23.26], [1.87, 5.61, 23.26], [1.87, 5.66, 25.89], [3.74, 3.71, 25.9], [0.01, 3.79, 28.45], [1.86, 5.53, 28.22], [0.0, 7.48, 7.56], [1.86, 9.34, 7.65], [1.87, 9.35, 10.09], [3.74, 7.48, 10.0], [0.0, 7.48, 12.68], [1.87, 9.35, 12.68], [1.87, 9.35, 15.33], [0.0, 7.48, 15.33], [0.0, 7.48, 17.97], [1.87, 9.35, 17.97], [1.87, 9.35, 20.62], [0.0, 7.48, 20.62], [0.0, 7.48, 23.26], [1.87, 9.35, 23.26], [1.87, 9.34, 26.04], [3.74, 7.53, 26.05], [3.74, 7.32, 28.7], [1.86, 9.11, 28.83], [3.73, 1.23, 47.98], [1.86, 2.4, 48.59], [1.87, 3.65, 46.57], [3.74, 10.67, 46.48], [3.73, 0.86, 44.56], [1.86, 2.28, 44.6], [1.86, 3.65, 42.68], [3.73, 10.68, 42.68], [3.73, 0.84, 40.77], [1.86, 2.26, 40.77], [1.86, 3.65, 38.86], [3.73, 10.68, 38.86], [3.73, 0.84, 36.95], [1.86, 2.26, 36.95], [1.86, 3.69, 35.09], [3.73, 10.62, 35.09], [3.73, 0.79, 33.22], [1.86, 2.19, 33.25], [1.86, 3.91, 31.76], [3.73, 10.77, 31.31], [3.73, 6.84, 47.98], [1.86, 8.01, 48.59], [1.87, 9.26, 46.57], [3.74, 5.06, 46.48], [3.73, 6.47, 44.56], [1.86, 7.89, 44.6], [1.86, 9.26, 42.68], [3.73, 5.06, 42.68], [3.73, 6.45, 40.77], [1.86, 7.87, 40.77], [1.86, 9.26, 38.86], [3.73, 5.06, 38.86], [3.73, 6.45, 36.95], [1.86, 7.87, 36.95], [1.86, 9.2, 34.94], [3.73, 5.11, 35.03], [3.73, 6.55, 33.13], [1.86, 7.94, 32.88], [1.86, 9.51, 30.77], [3.73, 5.11, 31.2]], "largest_force_eV_per_A": 0.054}, "run_times": ["structure search with the learned potential PET-MAD and D3 (94 atoms): 129 s on 16 vCPUs (AMD EPYC).", "r²SCAN+rVV10 potentials and edges of a bulk crystal in our DFT code, 2 runs (2 atoms): 3 s each on 16 vCPUs (AMD EPYC).", "HSE06 band edges of a bulk crystal in our DFT code, 2 runs (2 atoms): 4 to 8 s each on 16 vCPUs (AMD EPYC, Intel Xeon).", "r²SCAN+rVV10 relaxation of a slab in our DFT code, 3 runs (40 to 94 atoms): 30 to 411 s each on 16 vCPUs (AMD EPYC, Intel Xeon).", "r²SCAN+rVV10 single point of a slab in our DFT code, 3 runs (40 to 94 atoms): 20 to 170 s each on 16 vCPUs (AMD EPYC, Intel Xeon)."]}